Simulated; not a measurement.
{"formula": "Sr2AuF6", "space_group": "Cmce", "property": "orbital make-up of the electronic states", "method": {"name": "r²SCAN, with Löwdin's projections of the states", "program": "our DFT code", "known_error": "In our tests on 61 crystals, our DFT code and VASP agreed within 0.05 eV on a centre and 1 point on a share nine times in ten, but another choice of orbitals often changes a share by 10 to 60% of itself, and typically moves a centre by 0.1 eV, or by 0.3 for an early metal's d and 0.7 for a metal's p."}, "notes": ["Our DFT code projects the states on free atoms' orbitals, made orthogonal by Löwdin's method, and our own script averages over energy, so counts and shares are approximate.", "A shell's centre is the mean energy of the middle 80% of its filled states, over all its element's atoms, and its marks are the means around their 10% and 90% points. Its count includes its share of the bonds, so a formally empty shell has one too.", "What a shell has below the lowest energy that is counted, as in the 2s bands of N, O and F, is left out, so its count can be short.", "Energies are from the valence-band top, and states are counted down to −12 eV. A shell may have gaps between its marks, so its centre is a mean and needn't be a level. Weight in a distant band can pull a mark far out, and the centre too.", "The shares of the highest filled and the lowest empty state are means over any states that are degenerate with them. Those within 0.3 eV can differ, since a flatter band nearby can outweigh that state.", "The rest of the states lies in shells that aren't named, such as most elements' outer s, or in no orbital, as between the atoms. Most metals' empty p shells aren't projected on, so their neighbours' counts and shares take in part of that weight.", "The empty d shell of Sr is projected on for the shares, and not for the counts.", "The d shell of Sr is wide enough to take in part of the neighbours' states, so its weight in the filled states can be too high.", "These states are calculated without spin–orbit coupling, which would split Au 5d.", "The remaining notes are on the crystal's structure and ground state.", "With spin–orbit coupling a gap in r²SCAN is usually too narrow, so it needn't be nearer the real one than the gap without.", "r²SCAN can choose the wrong magnetic order, or give one to a crystal that really has none."], "caution": "The crystal's structure or ground state is in some doubt; see the notes after the results.", "values": {"filled_shells": {"Au 5d": {"electrons_per_atom": 9.1, "centre_eV": -2.59, "lower_mark_eV": -5.5, "upper_mark_eV": -1.1}, "F 2p": {"electrons_per_atom": 5.7, "centre_eV": -3.76, "lower_mark_eV": -5.2, "upper_mark_eV": -2.5}}, "shares_within_0.3_eV_of_the_valence_band_top_percent": {"Au 5d": 52, "F 2p": 43, "Sr 4d": 1, "the rest": 3}, "shares_within_0.3_eV_of_the_conduction_band_bottom_percent": {"Au 5d": 63, "F 2p": 32, "Sr 4d": 1, "the rest": 4}, "shares_of_the_highest_filled_state_percent": {"Au 5d": 52, "F 2p": 44, "Sr 4d": 1, "the rest": 3}, "shares_of_the_lowest_empty_state_percent": {"Au 5d": 63, "F 2p": 31, "Sr 4d": 2, "the rest": 4}}, "structure": {"cell": {"a": 17.126, "b": 5.802, "c": 5.798}, "sites": [["Sr", "8d", 0.3337, 0, 0], ["Au", "4a", 0, 0, 0], ["F", "8e", 0.25, 0.2428, 0.25], ["F", "16g", 0.0887, 0.1785, 0.821]], "relaxed_in": "r²SCAN", "starting_structure": "a guess, made by putting other elements into another crystal's structure, and relaxing or resizing it with learned potentials"}, "ground_state": {"method": "r²SCAN", "program": "our DFT code", "energy_above_hull_meV_per_atom": 40, "magnetic_order": "antiferromagnetic", "kind_of_order_is_decided_in_this_method": false}, "notes_on_the_results": {"notes": ["The remaining notes are on the crystal's structure and ground state.", "The magnetic order is undecided, since the lowest states are too close to rank with confidence.", "Without a U, the gap in r²SCAN of a compound with moments on an open d shell can be several times too narrow."]}, "run_times": {"this_property": ["Our DFT code, r²SCAN single point with density of states, 2 runs (18 atoms, 5×5×5 k-mesh, 10×10×10 k-mesh for the density of states, spin-polarised): 94 to 97 s each on 16 vCPUs (AMD EPYC).", "Of these, the runs added for the analysis of the shells (methods run: r²SCAN) used 25 vCPU-minutes.", "Of these, the runs added for the analysis of the band edges (methods run: r²SCAN) used 26 vCPU-minutes.", "A calculation may also rest on runs that weren't added for it."]}}